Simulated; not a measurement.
{"material": "I4₁/amd YSi₂(001) on F-43m InSb(110)", "family": "metals on semiconductors and insulators", "design": {"substrate": "InSb", "film": "YSi2", "fit": 1}, "method": "One abrupt interface between two stoichiometric slabs in vacuum, at 0 K, with the film strained to the substrate. Indices are on the axes of each space group's standard setting. Each crystal was relaxed beforehand in r²SCAN+rVV10 in VASP. The learned potential PET-MAD ranked its faces and endings, and with D3 chose the arrangement, and but for magnetic metals and some other magnets set the film's thinning and inner displacements and each slab's far face, which DFT holds as they are. r²SCAN+rVV10 in our DFT code (PAW, 480 eV, dipole correction) relaxed up to 6 Å on each side of the interface, and the same atoms of each slab alone, for up to three pairs of endings. The values are those of the pair with the highest work of separation less the cost of its two cuts, which is the potential's less what the bare slabs gain in DFT. Band edges are those of the unstrained bulk crystals in HSE06, plus any spin–orbit shift from r²SCAN in VASP, lined up by the atoms' potentials in each slab's middle, and followed to the interface along any field there.", "check_against_measurements": {"summary": "The barriers were compared with published measurements on 249 pairs, whatever face was measured and with a pair's two barriers related by its measured gap, and were 0.45 eV off for electrons and 0.53 for holes (root mean square), with the largest misses on wide gaps. Their differences between two substrates under one metal beat predicting none, though for electrons only narrowly without the gaps of over 5 eV, but those between two metals on one substrate didn't: they were 0.44 eV off against 0.38, though 70% of those measured at 0.2 eV or more had the right sign. The works were compared with those of 62 pairs, mostly from liquid drops on ceramics or glass and then raised by 28% (the median by which the solid metals' calculated surface energies exceed their liquids' measured surface tensions), and were 0.76 J/m² too high on average, most of all on nitrides, SiC and diamond, and their differences were worse than predicting none (1.04 against 0.54 J/m²). The dipole is unchecked. Where two metals' barriers were calculated to differ by 0.65 eV or more, the measured difference was typically a third of that, so a ranking of metals is the calculation's, and may not hold in real contacts. The 25 electron barriers that were calculated at 0.6 eV or less, with 1.5 eV or more for holes, were 0.5 eV too low on average. About a fifth of the library was added after this comparison: most of its magnets, ordered alloys and semimetals, every crystal of over 24 atoms, and those with Pr, Nd or a noble gas. Eleven electron barriers with those metals, seven of them Cr's, were then 0.77 eV off, or 0.43 without Cr on BN, which was 2.2 eV too low. Three more were stopped unfinished.", "properties": {"electron barrier": {"bar": "missed, with an error in a change of substrate of 0.63 eV, against a bar of 0.40 and 1.31 for predicting no change", "least_change_taken_as_resolved": "0.65 eV"}, "hole barrier": {"bar": "missed, with an error in a change of substrate of 0.80 eV, against a bar of 0.40 and 1.71 for predicting no change", "least_change_taken_as_resolved": "0.8 eV"}}, "failed": {"a barrier's change between two metals on one substrate": "an error of 0.44 eV, against a bar of 0.40 and 0.38 for predicting no change", "work of separation": "an error in a change of 1.04 J/m², against a bar of 0.45 and 0.54 for predicting no change"}}, "known_limit": "Against measurements of liquid metals on crystals with a gap, this method's works of separation did worse than predicting no change. They are those of ideal, clean faces, and can be many times the measured ones, above all on diamond, SiC and nitrides. Our DFT code often warns that a k-mesh, which is shifted off Γ, lacks the crystal's symmetry. For 107 bulk crystals with that warning, the HSE06 gaps were within 0.1 eV of VASP's. Its effect on the slabs is untested.", "warnings": ["Nothing tests how far the two crystals would react in time, or whether this interface could be grown. Other faces, endings or oxygen contents can give very different values."], "caution": "Some of these results are doubtful; see the notes after them.", "substrate": {"formula": "InSb", "space_group": "F-43m", "lattice_lengths_A": [6.528, 6.528, 6.528], "face": "(110)", "cells_in_the_ending": 1, "outer_planes_before_relaxing": "InSb, InSb at 2.3 Å", "on_the_relaxed_bare_face": "each element's outermost atom lies at a depth of 0.0 Å for Sb and 0.8 Å for In", "hse06_gap_eV": 0.09, "r2scan_rvv10_gap_without_spin_orbit_coupling_eV": 0.09, "spin_orbit_coupling_included": true, "bare_ionisation_energy_eV": 4.59, "bare_electron_affinity_eV": 4.5}, "film": {"formula": "YSi2", "space_group": "I4_1/amd", "lattice_lengths_A": [3.953, 3.953, 14.593], "face": "(001)", "cells_in_the_ending": 1, "outer_planes_before_relaxing": "Si, Y at 1.2 Å, Si at 2.4 Å", "on_the_relaxed_bare_face": "each element's outermost atom lies at a depth of 0.0 Å for Si and 1.2 Å for Y", "note": "The lattice lengths are the unstrained crystal's, and the bare levels the strained film's.", "bare_work_function_eV": 4.51}, "fit": "6 cells of YSi₂(001) on 3 of InSb(110), with [010] along [1-1-2], in 90.4 Å² and 132 atoms; the film is strained by +1.1% and −4.7% in the plane and +2.6% along its normal", "values": {"electron_barrier_eV": -0.29, "hole_barrier_eV": 0.38, "work_of_separation_J_per_m2": 0.91, "shortest_distance_across_A": 2.59, "interface_dipole_eV": 0.3}, "standard_errors": {"electron_barrier_eV": 0.29, "hole_barrier_eV": 0.29, "interface_dipole_eV": 0.29}, "definitions": {"electron_barrier_eV": "The substrate's conduction edge less the Fermi level.", "hole_barrier_eV": "The Fermi level less the substrate's valence edge.", "work_of_separation_J_per_m2": "The energy to part the interface into two relaxed slabs, with the film still strained.", "shortest_distance_across_A": "The shortest distance between an atom of the substrate and one of the film.", "interface_dipole_eV": "How far joining raises the film's levels against the substrate's, from where a common vacuum level puts them.", "standard_errors": "Rough allowances for tied endings, a field in a slab, charge in r²SCAN's bands or a semimetal's gap on the k-mesh. They aren't statistical, and leave out the method's own error."}, "search": ["the learned potential PET-MAD, with D3's dispersion, relaxed 32 placings, and has a work of separation of 0.89 J/m² for this one", "InSb ends, before relaxing and in one cell of its face, in InSb, InSb at 2.3 Å", "YSi₂ ends, before relaxing and in one cell of its face, in Si, Y at 1.2 Å, Si at 2.4 Å"], "other_endings": [], "bonding": "shortest distance across 2.59 Å (Si–Sb, the film's atom first); contacts within 1.17 times their covalent radii and 0.7 Å of both atoms' shortest: Si–Sb 4.4 per nm² at 2.59–2.62 Å, Si–In 6.6 per nm² at 2.59–2.81 Å, Y–In 2.2 per nm² at 3.16–3.27 Å, Y–Sb 1.1 per nm² at 3.19 Å", "structure": {"cell_A": [[4.616, 6.528, 0.0], [-9.231, 6.528, 0.0], [0.0, 0.0, 50.4]], "symbols": "In Sb In Sb In Sb In Sb In Sb In Sb In Sb In Sb In Sb In Sb In Sb In Sb In Sb In Sb In Sb In Sb In Sb In Sb In Sb In Sb In Sb In Sb In Sb In Sb In Sb In Sb In Sb In Sb In Sb In Sb Si Y Si Si Y Si Si Y Si Si Y Si Si Y Si Si Y Si Si Y Si Si Y Si Si Y Si Si Y Si Si Y Si Si Y Si Si Y Si Si Y Si Si Y Si Si Y Si Si Y Si Si Y Si Si Y Si Si Y Si Si Y Si Si Y Si Si Y Si Si Y Si", "substrate_atoms": 60, "positions_from_the_learned_potential_A": [[-2.31, 10.26, 7.94], [-4.62, 11.63, 7.12], [-4.61, 6.47, 9.62], [-2.3, 8.11, 9.71], [-2.31, 9.79, 11.99], [-4.62, 11.42, 11.99], [-4.62, 6.53, 14.3], [-2.31, 8.16, 14.3], [-2.31, 9.79, 16.6], [-4.62, 11.42, 16.6], [-4.62, 6.53, 18.91], [-2.31, 8.16, 18.91], [-2.31, 9.79, 21.22], [-4.62, 11.42, 21.22], [-4.62, 6.53, 23.53], [-2.31, 8.16, 23.53], [-2.29, 9.51, 26.0], [-4.48, 11.34, 25.74], [-5.04, 6.4, 28.13], [-2.98, 8.36, 28.69], [2.3, 3.73, 7.94], [0.0, 5.1, 7.12], [-4.61, 13.0, 9.62], [-6.92, 8.11, 9.71], [2.31, 3.26, 11.99], [-0.0, 4.9, 11.99], [0.0, 0.0, 14.3], [-6.92, 8.16, 14.3], [-6.92, 9.79, 16.6], [-0.0, 4.9, 16.6], [0.0, 0.0, 18.91], [-6.92, 8.16, 18.91], [2.31, 3.26, 21.22], [-0.0, 4.9, 21.22], [0.0, 0.0, 23.53], [-6.92, 8.16, 23.53], [2.32, 3.41, 25.66], [-0.03, 4.95, 25.86], [-4.37, 12.17, 28.41], [-7.18, 8.26, 27.89], [-2.31, 3.73, 7.94], [-4.62, 5.1, 7.12], [0.01, 6.47, 9.62], [2.31, 8.11, 9.71], [-2.31, 3.26, 11.99], [-4.62, 4.9, 11.99], [0.0, 6.53, 14.3], [-2.31, 1.63, 14.3], [-2.31, 3.26, 16.6], [-4.62, 4.9, 16.6], [0.0, 6.53, 18.91], [2.31, 8.16, 18.91], [-2.31, 3.26, 21.22], [-4.62, 4.9, 21.22], [0.0, 6.53, 23.53], [-2.31, 1.63, 23.53], [-2.33, 3.31, 25.81], [-4.71, 4.81, 25.84], [0.39, 6.07, 28.4], [-2.58, 1.99, 28.43], [-2.64, 5.07, 43.28], [-2.25, 2.35, 42.13], [-2.63, 5.07, 40.98], [-1.1, 3.97, 39.64], [-3.79, 3.43, 38.47], [-1.1, 3.98, 37.3], [-2.25, 2.34, 36.07], [-2.63, 5.1, 34.87], [-2.25, 2.36, 33.74], [-3.75, 3.42, 32.33], [-1.1, 3.99, 31.29], [1.6, 4.54, 30.18], [0.44, 2.89, 43.28], [-8.4, 6.7, 42.13], [0.45, 2.89, 40.98], [-7.25, 8.33, 39.64], [-0.71, 1.25, 38.47], [-7.25, 8.33, 37.3], [-8.4, 6.7, 36.07], [0.48, 2.9, 34.87], [-8.43, 6.74, 33.73], [-0.76, 1.3, 32.33], [-7.34, 8.32, 31.29], [-5.78, 9.9, 29.29], [-5.71, 7.24, 43.28], [-5.33, 4.53, 42.13], [-5.71, 7.25, 40.98], [-4.17, 6.15, 39.64], [-6.86, 5.61, 38.47], [-4.17, 6.15, 37.3], [-5.33, 4.52, 36.07], [-5.73, 7.22, 34.95], [-5.3, 4.51, 33.72], [-6.85, 5.64, 32.42], [-4.17, 6.12, 31.36], [-1.51, 6.7, 30.08], [-0.33, 8.33, 43.28], [0.06, 5.61, 42.13], [-0.32, 8.33, 40.98], [1.21, 7.24, 39.64], [-1.48, 6.69, 38.47], [1.21, 7.24, 37.3], [0.06, 5.61, 36.07], [-0.36, 8.31, 34.87], [0.05, 5.6, 33.7], [-1.54, 6.73, 32.46], [1.18, 7.24, 31.41], [-0.64, 1.21, 29.94], [2.75, 6.16, 43.28], [-6.09, 9.97, 42.13], [2.76, 6.16, 40.98], [-4.94, 11.59, 39.64], [1.6, 4.52, 38.47], [-4.94, 11.59, 37.3], [-6.1, 9.96, 36.07], [2.76, 6.12, 34.88], [-5.73, 9.68, 33.38], [1.68, 4.47, 32.53], [-4.93, 11.7, 31.44], [-6.79, 5.5, 30.08], [-3.41, 10.51, 43.28], [-3.02, 7.79, 42.13], [-3.4, 10.51, 40.98], [-1.87, 9.41, 39.64], [-4.56, 8.87, 38.47], [-1.86, 9.42, 37.3], [-3.02, 7.78, 36.07], [-3.4, 10.53, 34.95], [-3.25, 7.93, 33.6], [-4.61, 8.92, 31.15], [-1.85, 9.42, 31.43], [-3.99, 3.54, 29.99]], "relaxed_positions_A": [[-2.31, 10.26, 7.94], [-4.62, 11.63, 7.12], [-4.61, 6.47, 9.62], [-2.3, 8.11, 9.71], [-2.31, 9.79, 11.99], [-4.62, 11.42, 11.99], [-4.62, 6.53, 14.3], [-2.31, 8.16, 14.3], [-2.31, 9.79, 16.6], [-4.62, 11.42, 16.6], [-4.62, 6.53, 18.91], [-2.31, 8.16, 18.91], [-2.31, 9.79, 21.22], [-4.62, 11.42, 21.22], [-4.62, 6.53, 23.53], [-2.31, 8.16, 23.53], [-2.29, 9.54, 26.0], [-4.54, 11.31, 25.72], [-4.86, 6.25, 28.21], [-2.97, 8.44, 28.64], [2.3, 3.73, 7.94], [0.0, 5.1, 7.12], [-4.61, 13.0, 9.62], [-6.92, 8.11, 9.71], [2.31, 3.26, 11.99], [0.0, 4.9, 11.99], [0.0, 0.0, 14.3], [-6.92, 8.16, 14.3], [-6.92, 9.79, 16.6], [0.0, 4.9, 16.6], [0.0, 0.0, 18.91], [-6.92, 8.16, 18.91], [2.31, 3.26, 21.22], [0.0, 4.9, 21.22], [0.0, 0.0, 23.53], [-6.92, 8.16, 23.53], [2.3, 3.31, 25.76], [0.01, 4.95, 25.88], [-4.45, 12.17, 28.37], [-7.12, 8.1, 27.96], [-2.31, 3.73, 7.94], [-4.62, 5.1, 7.12], [0.01, 6.47, 9.62], [2.31, 8.11, 9.71], [-2.31, 3.26, 11.99], [-4.62, 4.9, 11.99], [0.0, 6.53, 14.3], [-2.31, 1.63, 14.3], [-2.31, 3.26, 16.6], [-4.62, 4.9, 16.6], [0.0, 6.53, 18.91], [2.31, 8.16, 18.91], [-2.31, 3.26, 21.22], [-4.62, 4.9, 21.22], [0.0, 6.53, 23.53], [-2.31, 1.63, 23.53], [-2.31, 3.33, 25.81], [-4.69, 4.82, 25.81], [0.36, 6.14, 28.41], [-2.58, 2.07, 28.45], [-2.64, 5.09, 43.35], [-2.25, 2.37, 42.2], [-2.63, 5.09, 41.05], [-1.1, 3.99, 39.71], [-3.79, 3.45, 38.54], [-1.09, 4.0, 37.37], [-2.25, 2.36, 36.14], [-2.63, 5.11, 34.91], [-2.27, 2.4, 33.73], [-3.78, 3.44, 32.29], [-1.12, 4.03, 31.31], [1.62, 4.55, 30.13], [0.44, 2.91, 43.35], [-8.4, 6.72, 42.2], [0.45, 2.92, 41.05], [-7.25, 8.35, 39.71], [-0.71, 1.28, 38.54], [-7.25, 8.35, 37.37], [-8.4, 6.72, 36.14], [0.45, 2.91, 34.93], [-8.44, 6.78, 33.75], [-0.74, 1.34, 32.35], [-7.35, 8.34, 31.3], [-5.72, 9.89, 29.28], [-5.71, 7.27, 43.35], [-5.32, 4.55, 42.2], [-5.71, 7.27, 41.05], [-4.17, 6.17, 39.71], [-6.86, 5.63, 38.54], [-4.17, 6.17, 37.37], [-5.33, 4.54, 36.14], [-5.71, 7.25, 34.96], [-5.28, 4.52, 33.73], [-6.86, 5.65, 32.44], [-4.17, 6.16, 31.4], [-1.55, 6.77, 30.05], [-0.33, 8.35, 43.35], [0.06, 5.63, 42.2], [-0.32, 8.35, 41.05], [1.21, 7.26, 39.71], [-1.48, 6.72, 38.54], [1.21, 7.26, 37.37], [0.06, 5.63, 36.14], [-0.34, 8.34, 34.92], [0.05, 5.62, 33.74], [-1.52, 6.74, 32.45], [1.19, 7.26, 31.44], [-0.6, 1.22, 29.89], [2.75, 6.18, 43.35], [-6.09, 9.99, 42.2], [2.76, 6.18, 41.05], [-4.94, 11.61, 39.71], [1.6, 4.54, 38.54], [-4.94, 11.61, 37.37], [-6.1, 9.98, 36.14], [2.76, 6.17, 34.91], [-5.76, 9.72, 33.38], [1.66, 4.49, 32.52], [-4.95, 11.75, 31.46], [-6.84, 5.62, 30.09], [-3.41, 10.53, 43.35], [-3.02, 7.81, 42.2], [-3.4, 10.53, 41.05], [-1.86, 9.43, 39.71], [-4.56, 8.89, 38.54], [-1.86, 9.44, 37.37], [-3.02, 7.8, 36.14], [-3.4, 10.54, 34.98], [-3.17, 7.92, 33.66], [-4.62, 8.97, 31.22], [-1.85, 9.45, 31.44], [-4.04, 3.67, 29.91]], "largest_force_eV_per_A": 0.046}, "notes_on_the_results": {"warnings": ["r²SCAN inverts InSb's bands, at least with spin–orbit coupling, so its shifts are those of its p and s levels at Γ, which were told apart once beforehand. Its edges are less sure for that.", "The Fermi level has reached r²SCAN's own conduction band, whose carriers hold it back, so the barriers are less sure. The edges are read just behind the relaxed atoms.", "A negative barrier's size isn't reliable, since the edges were corrected after the charge had settled, and the k-mesh misses the band's extremum. It means that there is little or no barrier, and that the other is about the gap.", "The joined cell has rearranged, moving an atom of Si in YSi₂ by 1.6 Å, and another search could end elsewhere."]}, "run_times": ["structure search with the learned potential PET-MAD and D3 (132 atoms): 365 s on 16 vCPUs (AMD EPYC).", "r²SCAN+rVV10 potentials and edges of a bulk crystal in our DFT code (2 atoms): 5 s on 16 vCPUs (AMD EPYC).", "HSE06 band edges of a bulk crystal in our DFT code (2 atoms): 6 s on 16 vCPUs (AMD EPYC).", "r²SCAN+rVV10 relaxation of a slab in our DFT code, 3 runs (60 to 132 atoms): 38 to 351 s each on 16 vCPUs (AMD EPYC, Intel Xeon).", "r²SCAN+rVV10 single point of a slab in our DFT code, 3 runs (60 to 132 atoms): 46 to 619 s each on 16 vCPUs (AMD EPYC, Intel Xeon)."]}